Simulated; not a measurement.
{"formula": "Ba2MgReN4", "space_group": "P2_1/m", "property": "plasma frequency and Fermi velocity", "method": {"name": "r²SCAN", "program": "The DFT code and BoltzTraP2 26.3.1", "known_error": "In our tests on 28 metals, its plasma frequencies missed the measured ones by 13% in the median and were mostly too high, most of all in the magnets Fe and FeSn, at 1.7 and 2.6 times the measured."}, "notes": ["BoltzTraP2 interpolated the bands from 1552 irreducible k-points. The sums over the Fermi surface are at 300 K, without spin–orbit coupling. The plasma frequency is Drude's, unscreened. All electrons are taken to have one mean free path λ, which isn't calculated. Correlations that make electrons heavier are left out."], "values": {"plasma_frequency_eV": 2.17, "rms_fermi_velocity_1e5_m_per_s": 2.61, "resistivity_times_mean_free_path_1e-16_ohm_m2": 31.5, "lowest_plasma_frequency_eV": 1.58, "highest_plasma_frequency_eV": 2.95, "resistivity_times_mean_free_path_along_best_axis_1e-16_ohm_m2": 18.5, "resistivity_times_mean_free_path_along_worst_axis_1e-16_ohm_m2": 51.6}, "structure": {"cell": {"a": 6.601, "b": 6.109, "c": 7.017, "beta": 105.44}, "sites": [["Ba", "2e", 0.2085, 0.25, 0.4268], ["Ba", "2e", 0.221, 0.25, 0.9304], ["Mg", "2e", 0.6785, 0.25, 0.2957], ["Re", "2e", 0.694, 0.25, 0.7961], ["N", "2e", 0.8484, 0.25, 0.0625], ["N", "2e", 0.8533, 0.25, 0.6103], ["N", "4f", 0.4702, 0.5061, 0.2467]], "relaxed_in": "r²SCAN", "starting_structure": "a guess, made by putting other elements into another crystal's structure, and relaxing or resizing it with learned potentials"}, "ground_state": {"method": "r²SCAN", "program": "dft", "energy_above_hull_meV_per_atom": 30, "magnetic_order": "none"}, "notes_on_the_results": {"notes": ["The plasma frequency is 2.95 eV at 4° from c, 1.72 along b and 1.58 at 4° from the normal to the bc plane, with a root mean square of 2.17. On their own k-mesh, these sums have 0.45 states per eV and atom at the Fermi level.", "The resistivity times λ is 18.5 × 10⁻¹⁶ Ω m² at 3° from c, 46.1 along b and 51.6 at 3° from the normal to the bc plane, with a harmonic mean of 31.5."]}, "run_times": {"this_property": ["r²SCAN single point with band energies, 7 runs (16 atoms, 168 k-points): from 12 s (bands at 90 k-points) to 2.2 min (bands at 1,552 k-points) on 16 vCPUs (Intel Xeon), summing to 4.4 min.", "BoltzTraP2, band interpolation and Boltzmann transport, 4 runs (16 atoms, 5 bands): from 3 s (90 irreducible k-points) to 13 s (1,552 irreducible k-points) on 4 vCPUs (AMD EPYC), summing to 32 s.", "Together these used 72 vCPU-minutes."]}}